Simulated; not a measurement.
{"series": "Thermal ALD on Mo(110) with B2H6", "what_changes": "the metal's precursor", "about": "These values are gathered from the members' own records, and the series may have further members that aren't given here. A pair of members is compared in the methods that have both. The methods disagree on it if two put it in opposite orders, each by more than any stated margin, and it's otherwise too close to tell if one is within that margin. Signs are counted likewise. A percentage is null where the mean size is within the margin. Agreement between methods doesn't show that they're right.", "quantities": [{"quantity": "the lowest temperature at which the film grows, limited or not, in K", "methods_and_checks": ["Our own mean-field simulations of thermal ALD on one face of the film, every 25 °C from 50 to 650 °C, with rate constants from plane-wave DFT: rev-vdW-DF2's structures and vibrations, and each functional's single points. Doses are 10 Pa of the precursor for 2 s and 100 Pa of each co-reactant for 10 s. optB88-vdW is close kin to rev-vdW-DF2, and RPBE has no dispersion, which can give a molecule a false barrier to landing. The model has only the film's own surface and buries free carbon only where a quantity says so, so it can miss the decomposition that ends a real window. It assumes that by-products never return, so that an uphill cycle can run, that a dose of Si or B limits itself, and that just one layer of a compound film can react in a cycle, and mixes freely. It also assumes that H and a co-reactant's own species don't crowd the precursor's, though in DFT's layers they do. Many windows rest on that, so a note gives rev-vdW-DF2's value with shared crowding where it differs. Each cycle has its own list of steps, whose choice can change a carbon-bearing precursor's growth hundreds of times, and decide whether there is any. A full layer can jam, since a step's products need their whole size in it, which can give a false lack of growth. Growth can be very sensitive to those sizes: making one residue 7% smaller cut one cycle's a hundredfold, and giving fragments that differ only in H their own sizes, in place of one, moved some onsets by over 200 K, in several functionals alike. Growth counts as the film's where it's near its composition, the precursor doesn't go on depositing with its residues, and no one foreign solid stays favoured, with over one atom a nm² of its foreign elements on the face, through all the doses (in unlimited growth, the precursor's) of the last cycle, or of most of the last ones where they swing. One usually is after some dose, so a real film may be impure. Growth doesn't count as self-limited where a longer dose of the precursor, or of a co-reactant with Al or Zn, was found to raise the deposit steeply, to several layers. All four functionals put every checked deposition from a halide, a carbonyl or RuO4 too far uphill, by about half of its enthalpy's mean size, so a lack of growth, or etching, may be false even where they agree. This model missed our pass mark against published processes (70% of each outcome right, and temperatures within 50 K, better than guessing their median and 75% in order). So did an earlier version, whose cases guided its changes. It ran at its own doses, on flat faces, and is fitted to no case, but wasn't built blind to any. Growth counted, self-limited or not, at any temperature that the paper tried, unless one foreign solid stayed favoured. The figures are rev-vdW-DF2's. Its new cases are too few for a pass. Of 6 processes that grew the metal, it grew it in 3, but all of those are just old cases with one more dose. In 6 that grew an oxide or a nitride, it grew no metal, but nothing else either. For 7 precursors, its temperatures of decomposition were a mean 219 K from the published ones (42% of the absolute temperature; +162 K with its sign), or 120 K (23%; +40 K) if their carbon can become graphite, against 85 K for guessing their median. Many of the published ones are only upper bounds, and one is disputed. On the old cases, which are no test of the changes, it grew the metal in 19 of the 24 that did (RPBE in 4, and rev-vdW-DF2 in 2 if every adsorbate crowds every other), and wrongly in 3 of the 11 that didn't. It was off by 78 K (16%; +58 K) in 18 lowest reported temperatures of growth, against 47 K for guessing, and by 267 K (50%; +255 K) in 8 of decomposition, or 126 K (24%; +37 K) with graphite, against 86 K. Temperatures outside 50 to 650 °C count as those ends, and without graphite 9 of the 15 precursors didn't decompose below 650 °C. Most of the processes that grew the metal burn the ligands of Ru, Rh or Ir, and none confirms the model's growth from a chloride, or of a silicide or an aluminide. The model also missed our pass mark on published processes for Co, Cu, Ni, Pt, W and four nitrides, with no silicide or aluminide among them. They were listed beforehand, but the model was then changed after runs on closely related cycles, and a few weren't calculated. In rev-vdW-DF2 it grew the metal in 13 of 15 that did (7 if every adsorbate crowds every other, and 4 in RPBE), though two of those were only a Cu precursor's own decomposition. The count stayed at 13 until more of nitrogen's steps were added, which made it 14, but that came after these results had been seen, so the gain is no test. It grew the metal in just 2 of 12 more that had been set aside as poorer tests. It grew a conducting nitride in 2 of 10 that did, and only from 450 °C. Of 28 that gave an oxide, another nitride or nothing, it wrongly grew the conductor in 11 (4 with that crowding), and nothing in 14. With O₂ or O₃ as the only co-reactant, all 12 processes of Co, Cu, Ni and W really gave oxides, but it gave the metal in 7. It was off by a mean 122 K (23% of the absolute temperature; +89 K with its sign) in 11 lowest reported temperatures of growth, most of all on the nitrides, against 79 K for guessing their median. In 11 temperatures of decomposition, many only bounds and none on Cu or Ni, it was off by 264 K (51%; +264 K), or 135 K (26%; +84 K) with graphite, against 66 K. Those figures count as 650 °C the 2 that didn't grow below that, and the 7 that didn't decompose (1 with graphite)."], "members": [{"member": "Mo((CH3)3CN)2(N(CH3)2)2", "note": "None up to 923 K in rev-vdW-DF2, r²SCAN+rVV10, optB88-vdW and RPBE. The precursor's carbon has no sink in the model's main runs, so any that stays shuts the face, and limits the growth by assumption. A lack of deposition by the precursor alone, or a window's upper end, is therefore no sign that it's stable. In the other limit, if its carbon can also become graphite with no barrier, which may be too easy, the precursor alone first goes on depositing at 550 °C in rev-vdW-DF2. Only bare C atoms and chains become graphite, so any other fragments can jam the face, and delay that by over 100 K. Near or below the simulated amounts of C*, DFT's layers rebuild the face or react, so their saturation is unsure, and a real face may go on reacting."}, {"member": "Mo((CH3)3CN)2Cl2", "note": "None up to 923 K in rev-vdW-DF2, r²SCAN+rVV10, optB88-vdW and RPBE. The precursor's carbon has no sink in the model's main runs, so any that stays shuts the face, and limits the growth by assumption. A lack of deposition by the precursor alone, or a window's upper end, is therefore no sign that it's stable. In the other limit, if its carbon can also become graphite with no barrier, which may be too easy, the precursor alone first goes on depositing at 625 °C in rev-vdW-DF2. Only bare C atoms and chains become graphite, so any other fragments can jam the face, and delay that by over 100 K. Near or below the simulated amounts of C*, DFT's layers rebuild the face or react, so their saturation is unsure, and a real face may go on reacting."}, {"member": "Mo(N(CH3)2)4", "note": "None up to 923 K in rev-vdW-DF2, r²SCAN+rVV10, optB88-vdW and RPBE. The precursor's carbon has no sink in the model's main runs, so any that stays shuts the face, and limits the growth by assumption. A lack of deposition by the precursor alone, or a window's upper end, is therefore no sign that it's stable. In the other limit, if its carbon can also become graphite with no barrier, which may be too easy, the precursor alone first goes on depositing at 525 °C in rev-vdW-DF2. Only bare C atoms and chains become graphite, so any other fragments can jam the face, and delay that by over 100 K."}, {"member": "Mo(acac)3", "note": "None up to 923 K in rev-vdW-DF2, r²SCAN+rVV10, optB88-vdW and RPBE. As the precursor lands, a ligand already lets go of much of its hold on the metal, so its binding includes that, and its first barriers aren't those of the whole molecule. Whether a search finds such a form is partly chance, and can make similar precursors' binding differ by over 2 eV. The precursor's carbon has no sink in the model's main runs, so any that stays shuts the face, and limits the growth by assumption. A lack of deposition by the precursor alone, or a window's upper end, is therefore no sign that it's stable. In the other limit, if its carbon can also become graphite with no barrier, which may be too easy, the precursor alone first goes on depositing at 625 °C in rev-vdW-DF2. Only bare C atoms and chains become graphite, so any other fragments can jam the face, and delay that by over 100 K."}, {"member": "MoBr4", "note": "None up to 923 K in rev-vdW-DF2, r²SCAN+rVV10, optB88-vdW and RPBE. The cycles already deposit from 473 K in rev-vdW-DF2 (solid MoB2), 523 K in r²SCAN+rVV10 (solid MoB2), 473 K in optB88-vdW (solid MoB2) and 423 K in RPBE (solid MoB2), and only the favouring of that solid keeps this from counting. How much of it would form wasn't calculated. MoBr3 leaves as fast as its vapour pressure in the model allows at 400 °C in r²SCAN+rVV10. That rate is an upper bound, and the pressure can be several powers of ten off, so any etching, onset or end of growth there is unsure. Up to 400 °C the film is etched as MoBr3 in only some functionals (400 °C in RPBE), so that may be their error. At 400 °C that gas's vapour pressure is about 1e-4 Pa in rev-vdW-DF2, 1e-5 Pa in r²SCAN+rVV10, 1e-4 Pa in optB88-vdW and 1e8 Pa in RPBE."}, {"member": "MoCl4", "note": "With shared crowding, 623 K. The cycles already deposit from 373 K in rev-vdW-DF2 (solid MoB2), 423 K in r²SCAN+rVV10 (solid MoB), 373 K in optB88-vdW (solid MoB2) and 348 K in RPBE (solid MoB), and only the favouring of that solid keeps this from counting. How much of it would form wasn't calculated. At 350 °C rev-vdW-DF2 favours solid B after B2H6, by 2.55 eV an atom. The model keeps such atoms on top, for another dose to remove, so a real film may be less pure, or that solid. MoCl3 leaves as fast as its vapour pressure in the model allows at 350 °C in rev-vdW-DF2; 350 to 400 °C in r²SCAN+rVV10; 375 °C in optB88-vdW. That rate is an upper bound, and the pressure can be several powers of ten off, so any etching, onset or end of growth there is unsure.", "rev-vdW-DF2": 573.0, "r²SCAN+rVV10": 648.0, "optB88-vdW": 548.0, "RPBE": 448.0}, {"member": "MoCl5", "note": "With shared crowding, 723 K. At 350 °C rev-vdW-DF2 favours solid MoCl2 after MoCl5, by 0.40 eV an atom; and B after B2H6, by 2.55 eV an atom. The model keeps such atoms on top, for another dose to remove, so a real film may be less pure, or that solid. MoCl4 leaves as fast as its vapour pressure in the model allows at 50 to 75 °C in optB88-vdW. That rate is an upper bound, and the pressure can be several powers of ten off, so any etching, onset or end of growth there is unsure.", "rev-vdW-DF2": 548.0, "r²SCAN+rVV10": 573.0, "optB88-vdW": 573.0, "RPBE": 498.0}, {"member": "MoCp2Cl2", "note": "None up to 923 K in rev-vdW-DF2, r²SCAN+rVV10, optB88-vdW and RPBE. As the precursor lands, a ligand already lets go of much of its hold on the metal, so its binding includes that, and its first barriers aren't those of the whole molecule. Whether a search finds such a form is partly chance, and can make similar precursors' binding differ by over 2 eV. The precursor's carbon has no sink in the model's main runs, so any that stays shuts the face, and limits the growth by assumption. A lack of deposition by the precursor alone, or a window's upper end, is therefore no sign that it's stable. In the other limit, if its carbon can also become graphite with no barrier, which may be too easy, the precursor alone first goes on depositing at 400 °C in rev-vdW-DF2. Only bare C atoms and chains become graphite, so any other fragments can jam the face, and delay that by over 100 K."}, {"member": "MoF5", "note": "With shared crowding, 648 K. The cycles already deposit from 423 K in rev-vdW-DF2 (solid MoB), 448 K in r²SCAN+rVV10 (solid MoB) and 398 K in optB88-vdW (solid MoB2), and only the favouring of that solid keeps this from counting. How much of it would form wasn't calculated. At 325 °C rev-vdW-DF2 favours solid B after B2H6, by 2.30 eV an atom. The model keeps such atoms on top, for another dose to remove, so a real film may be less pure, or that solid. MoF4 leaves as fast as its vapour pressure in the model allows at 100 °C in rev-vdW-DF2; 175 to 275 °C in r²SCAN+rVV10; 150 to 225 °C in optB88-vdW. That rate is an upper bound, and the pressure can be several powers of ten off, so any etching, onset or end of growth there is unsure. Growth counts as self-limited at 250 and 300 to 650 °C in r²SCAN+rVV10, though it's unlimited at a lower temperature. Only thresholds tell the two apart, so it may still rise in step with the dose. ", "rev-vdW-DF2": 523.0, "r²SCAN+rVV10": 573.0, "optB88-vdW": 523.0, "RPBE": 523.0}, {"member": "MoF6", "note": "With shared crowding, 823 K. The cycles already deposit from 348 K in rev-vdW-DF2 (solid MoB), 323 K in r²SCAN+rVV10 (solid MoB), 348 K in optB88-vdW (solid MoB) and 498 K in RPBE (solid MoB), and only the favouring of that solid keeps this from counting. How much of it would form wasn't calculated. At 325 °C rev-vdW-DF2 favours solid MoF3 after MoF6, by 0.06 eV an atom; and B after B2H6, by 2.30 eV an atom. The model keeps such atoms on top, for another dose to remove, so a real film may be less pure, or that solid. MoF4 or MoF5 leaves as fast as its vapour pressure in the model allows at 50 to 75 and 200 °C in r²SCAN+rVV10. That rate is an upper bound, and the pressure can be several powers of ten off, so any etching, onset or end of growth there is unsure. ", "rev-vdW-DF2": 523.0, "r²SCAN+rVV10": 348.0, "optB88-vdW": 373.0, "RPBE": 523.0}, {"member": "MoI4", "note": "None up to 923 K in rev-vdW-DF2, r²SCAN+rVV10, optB88-vdW and RPBE. The cycles already deposit from 523 K in rev-vdW-DF2 (solid MoB2), 548 K in r²SCAN+rVV10 (solid MoB2), 498 K in optB88-vdW (solid MoB2) and 448 K in RPBE (solid MoB2), and only the favouring of that solid keeps this from counting. How much of it would form wasn't calculated. MoI3 leaves as fast as its vapour pressure in the model allows at 400 to 425 °C in rev-vdW-DF2; 425 to 525 °C in r²SCAN+rVV10; 425 to 450 °C in optB88-vdW. That rate is an upper bound, and the pressure can be several powers of ten off, so any etching, onset or end of growth there is unsure. In rev-vdW-DF2 MoI4's dose is over 10,000 times its vapour pressure at 50 to 75 °C, so it would probably just condense there. The model doesn't let it, so any growth there may be false."}, {"member": "MoO2(acac)2", "note": "None up to 923 K in rev-vdW-DF2, r²SCAN+rVV10, optB88-vdW and RPBE. The precursor's carbon has no sink in the model's main runs, so any that stays shuts the face, and limits the growth by assumption. A lack of deposition by the precursor alone, or a window's upper end, is therefore no sign that it's stable. In the other limit, if its carbon can also become graphite with no barrier, which may be too easy, the precursor alone first goes on depositing at 625 °C in rev-vdW-DF2. Only bare C atoms and chains become graphite, so any other fragments can jam the face, and delay that by over 100 K."}, {"member": "MoO2Br2", "note": "None up to 923 K in rev-vdW-DF2, r²SCAN+rVV10, optB88-vdW and RPBE. Near or below the simulated amounts of O*, DFT's layers rebuild the face or react, so their saturation is unsure, and a real face may go on reacting."}, {"member": "MoO2Cl2", "note": "None up to 923 K in rev-vdW-DF2, r²SCAN+rVV10, optB88-vdW and RPBE. Near or below the simulated amounts of O*, DFT's layers rebuild the face or react, so their saturation is unsure, and a real face may go on reacting."}, {"member": "MoO2F2", "note": "None up to 923 K in rev-vdW-DF2, r²SCAN+rVV10, optB88-vdW and RPBE. Near or below the simulated amounts of O*, DFT's layers rebuild the face or react, so their saturation is unsure, and a real face may go on reacting."}, {"member": "MoO2I2", "note": "None up to 923 K in rev-vdW-DF2, r²SCAN+rVV10, optB88-vdW and RPBE. In rev-vdW-DF2 MoO2I2's dose is over 10,000 times its vapour pressure at 50 to 75 °C, so it would probably just condense there. The model doesn't let it, so any growth there may be false. Near or below the simulated amounts of O*, DFT's layers rebuild the face or react, so their saturation is unsure, and a real face may go on reacting."}, {"member": "MoOCl3", "note": "None up to 923 K in r²SCAN+rVV10. With shared crowding, 773 K. The cycles already deposit from 373 K in rev-vdW-DF2 (solid MoB2), 473 K in r²SCAN+rVV10 (solid MoB2), 373 K in optB88-vdW (solid MoB2) and 348 K in RPBE (solid MoB), and only the favouring of that solid keeps this from counting. How much of it would form wasn't calculated. At 375 °C rev-vdW-DF2 favours solid B after B2H6, by 2.80 eV an atom. The model keeps such atoms on top, for another dose to remove, so a real film may be less pure, or that solid. MoCl3 or MoCl4 or MoOCl2 leaves as fast as its vapour pressure in the model allows at 300 °C in rev-vdW-DF2; 50 to 150 and 350 to 375 °C in optB88-vdW. That rate is an upper bound, and the pressure can be several powers of ten off, so any etching, onset or end of growth there is unsure.", "rev-vdW-DF2": 623.0, "optB88-vdW": 598.0, "RPBE": 448.0}, {"member": "MoOCl4", "note": "None up to 923 K in rev-vdW-DF2, r²SCAN+rVV10, optB88-vdW and RPBE. MoOCl3 leaves as fast as its vapour pressure in the model allows at 50 °C in optB88-vdW. That rate is an upper bound, and the pressure can be several powers of ten off, so any etching, onset or end of growth there is unsure. Near or below the simulated amounts of O*, DFT's layers rebuild the face or react, so their saturation is unsure, and a real face may go on reacting."}, {"member": "MoOF4", "note": "None up to 923 K in r²SCAN+rVV10. With shared crowding, 798 K. The cycles already deposit from 598 K in rev-vdW-DF2 (solid B2O3) and 598 K in optB88-vdW (solid B2O3), and only the favouring of that solid keeps this from counting. How much of it would form wasn't calculated. MoF4 or MoOF3 leaves as fast as its vapour pressure in the model allows at 175 to 200 °C in r²SCAN+rVV10. That rate is an upper bound, and the pressure can be several powers of ten off, so any etching, onset or end of growth there is unsure. Near or below the simulated amounts of O*, DFT's layers rebuild the face or react, so their saturation is unsure, and a real face may go on reacting.", "rev-vdW-DF2": 698.0, "optB88-vdW": 698.0, "RPBE": 598.0}], "agreement": {"margin": 25.0, "all methods but RPBE": {"on_each_member's_sign": {"agree": 6, "disagree": 0}, "on_each_pair's_order": {"agree": 9, "disagree": 0, "too_close_to_tell": 6}}, "all methods": {"on_each_member's_sign": {"agree": 6, "disagree": 0}, "on_each_pair's_order": {"agree": 5, "disagree": 6, "too_close_to_tell": 4}}, "optB88-vdW against rev-vdW-DF2": {"on_each_member's_sign": {"agree": 6, "disagree": 0}, "on_each_pair's_order": {"agree": 9, "disagree": 0, "too_close_to_tell": 6}, "mean_difference": -29.2, "mean_absolute_difference_as_percent_of_the_mean_size": 6.5, "mean_absolute_difference_in_changes_between_members_as_percent_of_their_mean_size": 81.2}, "r²SCAN+rVV10 against rev-vdW-DF2": {"on_each_member's_sign": {"agree": 4, "disagree": 0}, "on_each_pair's_order": {"agree": 2, "disagree": 0, "too_close_to_tell": 4}, "mean_difference": -6.25, "mean_absolute_difference_as_percent_of_the_mean_size": 15.0, "mean_absolute_difference_in_changes_between_members_as_percent_of_their_mean_size": 442.9}, "RPBE against rev-vdW-DF2": {"on_each_member's_sign": {"agree": 6, "disagree": 0}, "on_each_pair's_order": {"agree": 5, "disagree": 5, "too_close_to_tell": 5}, "mean_difference": -75.0, "mean_absolute_difference_as_percent_of_the_mean_size": 12.9, "mean_absolute_difference_in_changes_between_members_as_percent_of_their_mean_size": 108.3}}}, {"quantity": "the lowest temperature at which the precursor by itself goes on depositing its metal, or a carbide, nitride, oxide or phosphide of it, in K", "methods_and_checks": ["Our own mean-field simulations of thermal ALD on one face of the film, every 25 °C from 50 to 650 °C, with rate constants from plane-wave DFT: rev-vdW-DF2's structures and vibrations, and each functional's single points. Doses are 10 Pa of the precursor for 2 s and 100 Pa of each co-reactant for 10 s. optB88-vdW is close kin to rev-vdW-DF2, and RPBE has no dispersion, which can give a molecule a false barrier to landing. The model has only the film's own surface and buries free carbon only where a quantity says so, so it can miss the decomposition that ends a real window. It assumes that by-products never return, so that an uphill cycle can run, that a dose of Si or B limits itself, and that just one layer of a compound film can react in a cycle, and mixes freely. It also assumes that H and a co-reactant's own species don't crowd the precursor's, though in DFT's layers they do. Many windows rest on that, so a note gives rev-vdW-DF2's value with shared crowding where it differs. Each cycle has its own list of steps, whose choice can change a carbon-bearing precursor's growth hundreds of times, and decide whether there is any. A full layer can jam, since a step's products need their whole size in it, which can give a false lack of growth. Growth can be very sensitive to those sizes: making one residue 7% smaller cut one cycle's a hundredfold, and giving fragments that differ only in H their own sizes, in place of one, moved some onsets by over 200 K, in several functionals alike. Growth counts as the film's where it's near its composition, the precursor doesn't go on depositing with its residues, and no one foreign solid stays favoured, with over one atom a nm² of its foreign elements on the face, through all the doses (in unlimited growth, the precursor's) of the last cycle, or of most of the last ones where they swing. One usually is after some dose, so a real film may be impure. Growth doesn't count as self-limited where a longer dose of the precursor, or of a co-reactant with Al or Zn, was found to raise the deposit steeply, to several layers. All four functionals put every checked deposition from a halide, a carbonyl or RuO4 too far uphill, by about half of its enthalpy's mean size, so a lack of growth, or etching, may be false even where they agree. This model missed our pass mark against published processes (70% of each outcome right, and temperatures within 50 K, better than guessing their median and 75% in order). So did an earlier version, whose cases guided its changes. It ran at its own doses, on flat faces, and is fitted to no case, but wasn't built blind to any. Growth counted, self-limited or not, at any temperature that the paper tried, unless one foreign solid stayed favoured. The figures are rev-vdW-DF2's. Its new cases are too few for a pass. Of 6 processes that grew the metal, it grew it in 3, but all of those are just old cases with one more dose. In 6 that grew an oxide or a nitride, it grew no metal, but nothing else either. For 7 precursors, its temperatures of decomposition were a mean 219 K from the published ones (42% of the absolute temperature; +162 K with its sign), or 120 K (23%; +40 K) if their carbon can become graphite, against 85 K for guessing their median. Many of the published ones are only upper bounds, and one is disputed. On the old cases, which are no test of the changes, it grew the metal in 19 of the 24 that did (RPBE in 4, and rev-vdW-DF2 in 2 if every adsorbate crowds every other), and wrongly in 3 of the 11 that didn't. It was off by 78 K (16%; +58 K) in 18 lowest reported temperatures of growth, against 47 K for guessing, and by 267 K (50%; +255 K) in 8 of decomposition, or 126 K (24%; +37 K) with graphite, against 86 K. Temperatures outside 50 to 650 °C count as those ends, and without graphite 9 of the 15 precursors didn't decompose below 650 °C. Most of the processes that grew the metal burn the ligands of Ru, Rh or Ir, and none confirms the model's growth from a chloride, or of a silicide or an aluminide. The model also missed our pass mark on published processes for Co, Cu, Ni, Pt, W and four nitrides, with no silicide or aluminide among them. They were listed beforehand, but the model was then changed after runs on closely related cycles, and a few weren't calculated. In rev-vdW-DF2 it grew the metal in 13 of 15 that did (7 if every adsorbate crowds every other, and 4 in RPBE), though two of those were only a Cu precursor's own decomposition. The count stayed at 13 until more of nitrogen's steps were added, which made it 14, but that came after these results had been seen, so the gain is no test. It grew the metal in just 2 of 12 more that had been set aside as poorer tests. It grew a conducting nitride in 2 of 10 that did, and only from 450 °C. Of 28 that gave an oxide, another nitride or nothing, it wrongly grew the conductor in 11 (4 with that crowding), and nothing in 14. With O₂ or O₃ as the only co-reactant, all 12 processes of Co, Cu, Ni and W really gave oxides, but it gave the metal in 7. It was off by a mean 122 K (23% of the absolute temperature; +89 K with its sign) in 11 lowest reported temperatures of growth, most of all on the nitrides, against 79 K for guessing their median. In 11 temperatures of decomposition, many only bounds and none on Cu or Ni, it was off by 264 K (51%; +264 K), or 135 K (26%; +84 K) with graphite, against 66 K. Those figures count as 650 °C the 2 that didn't grow below that, and the 7 that didn't decompose (1 with graphite)."], "members": [{"member": "Mo((CH3)3CN)2(N(CH3)2)2", "note": "No temperature can be given in rev-vdW-DF2, r²SCAN+rVV10, optB88-vdW and RPBE. The precursor's carbon has no sink in the model's main runs, so any that stays shuts the face, and limits the growth by assumption. A lack of deposition by the precursor alone, or a window's upper end, is therefore no sign that it's stable. In the other limit, if its carbon can also become graphite with no barrier, which may be too easy, the precursor alone first goes on depositing at 550 °C in rev-vdW-DF2. Only bare C atoms and chains become graphite, so any other fragments can jam the face, and delay that by over 100 K. Near or below the simulated amounts of C*, DFT's layers rebuild the face or react, so their saturation is unsure, and a real face may go on reacting."}, {"member": "Mo((CH3)3CN)2Cl2", "note": "No temperature can be given in rev-vdW-DF2, r²SCAN+rVV10, optB88-vdW and RPBE. The precursor's carbon has no sink in the model's main runs, so any that stays shuts the face, and limits the growth by assumption. A lack of deposition by the precursor alone, or a window's upper end, is therefore no sign that it's stable. In the other limit, if its carbon can also become graphite with no barrier, which may be too easy, the precursor alone first goes on depositing at 625 °C in rev-vdW-DF2. Only bare C atoms and chains become graphite, so any other fragments can jam the face, and delay that by over 100 K. Near or below the simulated amounts of C*, DFT's layers rebuild the face or react, so their saturation is unsure, and a real face may go on reacting."}, {"member": "Mo(N(CH3)2)4", "note": "No temperature can be given in rev-vdW-DF2, r²SCAN+rVV10, optB88-vdW and RPBE. The precursor's carbon has no sink in the model's main runs, so any that stays shuts the face, and limits the growth by assumption. A lack of deposition by the precursor alone, or a window's upper end, is therefore no sign that it's stable. In the other limit, if its carbon can also become graphite with no barrier, which may be too easy, the precursor alone first goes on depositing at 525 °C in rev-vdW-DF2. Only bare C atoms and chains become graphite, so any other fragments can jam the face, and delay that by over 100 K."}, {"member": "Mo(acac)3", "note": "No temperature can be given in rev-vdW-DF2, r²SCAN+rVV10, optB88-vdW and RPBE. As the precursor lands, a ligand already lets go of much of its hold on the metal, so its binding includes that, and its first barriers aren't those of the whole molecule. Whether a search finds such a form is partly chance, and can make similar precursors' binding differ by over 2 eV. The precursor's carbon has no sink in the model's main runs, so any that stays shuts the face, and limits the growth by assumption. A lack of deposition by the precursor alone, or a window's upper end, is therefore no sign that it's stable. In the other limit, if its carbon can also become graphite with no barrier, which may be too easy, the precursor alone first goes on depositing at 625 °C in rev-vdW-DF2. Only bare C atoms and chains become graphite, so any other fragments can jam the face, and delay that by over 100 K."}, {"member": "MoBr4", "note": "None up to 923 K in RPBE.", "rev-vdW-DF2": 723.0, "r²SCAN+rVV10": 823.0, "optB88-vdW": 748.0}, {"member": "MoCl4", "note": "None up to 923 K in rev-vdW-DF2, r²SCAN+rVV10, optB88-vdW and RPBE."}, {"member": "MoCl5", "note": "None up to 923 K in rev-vdW-DF2, r²SCAN+rVV10, optB88-vdW and RPBE. MoCl4 leaves as fast as its vapour pressure in the model allows at 50 °C in optB88-vdW. That rate is an upper bound, and the pressure can be several powers of ten off, so any etching, onset or end of growth there is unsure."}, {"member": "MoCp2Cl2", "note": "No temperature can be given in rev-vdW-DF2, r²SCAN+rVV10, optB88-vdW and RPBE. As the precursor lands, a ligand already lets go of much of its hold on the metal, so its binding includes that, and its first barriers aren't those of the whole molecule. Whether a search finds such a form is partly chance, and can make similar precursors' binding differ by over 2 eV. The precursor's carbon has no sink in the model's main runs, so any that stays shuts the face, and limits the growth by assumption. A lack of deposition by the precursor alone, or a window's upper end, is therefore no sign that it's stable. In the other limit, if its carbon can also become graphite with no barrier, which may be too easy, the precursor alone first goes on depositing at 400 °C in rev-vdW-DF2. Only bare C atoms and chains become graphite, so any other fragments can jam the face, and delay that by over 100 K."}, {"member": "MoF5", "note": "None up to 923 K in rev-vdW-DF2 and RPBE. MoF4 leaves as fast as its vapour pressure in the model allows at 100 °C in rev-vdW-DF2; 175 to 225 °C in r²SCAN+rVV10; 150 to 175 °C in optB88-vdW. That rate is an upper bound, and the pressure can be several powers of ten off, so any etching, onset or end of growth there is unsure.", "r²SCAN+rVV10": 448.0, "optB88-vdW": 423.0}, {"member": "MoF6", "note": "None up to 923 K in rev-vdW-DF2, r²SCAN+rVV10, optB88-vdW and RPBE."}, {"member": "MoI4", "note": "MoI3 leaves as fast as its vapour pressure in the model allows at 400 to 425 °C in rev-vdW-DF2; 425 to 525 °C in r²SCAN+rVV10; 425 to 450 °C in optB88-vdW. That rate is an upper bound, and the pressure can be several powers of ten off, so any etching, onset or end of growth there is unsure. In rev-vdW-DF2 MoI4's dose is over 10,000 times its vapour pressure at 50 to 75 °C, so it would probably just condense there. The model doesn't let it, so any growth there may be false.", "rev-vdW-DF2": 523.0, "r²SCAN+rVV10": 623.0, "optB88-vdW": 548.0, "RPBE": 448.0}, {"member": "MoO2(acac)2", "note": "No temperature can be given in rev-vdW-DF2, r²SCAN+rVV10, optB88-vdW and RPBE. The precursor's carbon has no sink in the model's main runs, so any that stays shuts the face, and limits the growth by assumption. A lack of deposition by the precursor alone, or a window's upper end, is therefore no sign that it's stable. In the other limit, if its carbon can also become graphite with no barrier, which may be too easy, the precursor alone first goes on depositing at 625 °C in rev-vdW-DF2. Only bare C atoms and chains become graphite, so any other fragments can jam the face, and delay that by over 100 K."}, {"member": "MoO2Br2", "note": "None up to 923 K in rev-vdW-DF2, r²SCAN+rVV10, optB88-vdW and RPBE. Near or below the simulated amounts of O*, DFT's layers rebuild the face or react, so their saturation is unsure, and a real face may go on reacting."}, {"member": "MoO2Cl2", "note": "None up to 923 K in rev-vdW-DF2, r²SCAN+rVV10, optB88-vdW and RPBE. Near or below the simulated amounts of O*, DFT's layers rebuild the face or react, so their saturation is unsure, and a real face may go on reacting."}, {"member": "MoO2F2", "note": "None up to 923 K in rev-vdW-DF2, r²SCAN+rVV10, optB88-vdW and RPBE. Near or below the simulated amounts of O*, DFT's layers rebuild the face or react, so their saturation is unsure, and a real face may go on reacting."}, {"member": "MoO2I2", "note": "None up to 923 K in rev-vdW-DF2, r²SCAN+rVV10, optB88-vdW and RPBE. In rev-vdW-DF2 MoO2I2's dose is over 10,000 times its vapour pressure at 50 to 75 °C, so it would probably just condense there. The model doesn't let it, so any growth there may be false. Near or below the simulated amounts of O*, DFT's layers rebuild the face or react, so their saturation is unsure, and a real face may go on reacting."}, {"member": "MoOCl3", "note": "None up to 923 K in r²SCAN+rVV10, optB88-vdW and RPBE. MoCl3 or MoCl4 or MoOCl2 leaves as fast as its vapour pressure in the model allows at 50 to 150 and 350 to 375 °C in optB88-vdW. That rate is an upper bound, and the pressure can be several powers of ten off, so any etching, onset or end of growth there is unsure.", "rev-vdW-DF2": 648.0}, {"member": "MoOCl4", "note": "None up to 923 K in rev-vdW-DF2, r²SCAN+rVV10, optB88-vdW and RPBE. Near or below the simulated amounts of O*, DFT's layers rebuild the face or react, so their saturation is unsure, and a real face may go on reacting."}, {"member": "MoOF4", "note": "None up to 923 K in rev-vdW-DF2, r²SCAN+rVV10, optB88-vdW and RPBE. Near or below the simulated amounts of O*, DFT's layers rebuild the face or react, so their saturation is unsure, and a real face may go on reacting."}], "agreement": {"margin": 25.0, "all methods but RPBE": {"on_each_member's_sign": {"agree": 3, "disagree": 0}, "on_each_pair's_order": {"agree": 3, "disagree": 0}}, "all methods": {"on_each_member's_sign": {"agree": 3, "disagree": 0}, "on_each_pair's_order": {"agree": 3, "disagree": 0}}, "r²SCAN+rVV10 against rev-vdW-DF2": {"on_each_member's_sign": {"agree": 2, "disagree": 0}, "on_each_pair's_order": {"agree": 1, "disagree": 0}, "mean_difference": 100.0, "mean_absolute_difference_as_percent_of_the_mean_size": 16.1, "mean_absolute_difference_in_changes_between_members_as_percent_of_their_mean_size": 0.0}, "optB88-vdW against rev-vdW-DF2": {"on_each_member's_sign": {"agree": 2, "disagree": 0}, "on_each_pair's_order": {"agree": 1, "disagree": 0}, "mean_difference": 25.0, "mean_absolute_difference_as_percent_of_the_mean_size": 4.0, "mean_absolute_difference_in_changes_between_members_as_percent_of_their_mean_size": 0.0}}}, {"quantity": "the lowest temperature at which one dose of the precursor by itself leaves a C atom a nm² in broken ligands, in K", "methods_and_checks": ["Our own mean-field simulations of thermal ALD on one face of the film, every 25 °C from 50 to 650 °C, with rate constants from plane-wave DFT: rev-vdW-DF2's structures and vibrations, and each functional's single points. Doses are 10 Pa of the precursor for 2 s and 100 Pa of each co-reactant for 10 s. optB88-vdW is close kin to rev-vdW-DF2, and RPBE has no dispersion, which can give a molecule a false barrier to landing. The model has only the film's own surface and buries free carbon only where a quantity says so, so it can miss the decomposition that ends a real window. It assumes that by-products never return, so that an uphill cycle can run, that a dose of Si or B limits itself, and that just one layer of a compound film can react in a cycle, and mixes freely. It also assumes that H and a co-reactant's own species don't crowd the precursor's, though in DFT's layers they do. Many windows rest on that, so a note gives rev-vdW-DF2's value with shared crowding where it differs. Each cycle has its own list of steps, whose choice can change a carbon-bearing precursor's growth hundreds of times, and decide whether there is any. A full layer can jam, since a step's products need their whole size in it, which can give a false lack of growth. Growth can be very sensitive to those sizes: making one residue 7% smaller cut one cycle's a hundredfold, and giving fragments that differ only in H their own sizes, in place of one, moved some onsets by over 200 K, in several functionals alike. Growth counts as the film's where it's near its composition, the precursor doesn't go on depositing with its residues, and no one foreign solid stays favoured, with over one atom a nm² of its foreign elements on the face, through all the doses (in unlimited growth, the precursor's) of the last cycle, or of most of the last ones where they swing. One usually is after some dose, so a real film may be impure. Growth doesn't count as self-limited where a longer dose of the precursor, or of a co-reactant with Al or Zn, was found to raise the deposit steeply, to several layers. All four functionals put every checked deposition from a halide, a carbonyl or RuO4 too far uphill, by about half of its enthalpy's mean size, so a lack of growth, or etching, may be false even where they agree. This model missed our pass mark against published processes (70% of each outcome right, and temperatures within 50 K, better than guessing their median and 75% in order). So did an earlier version, whose cases guided its changes. It ran at its own doses, on flat faces, and is fitted to no case, but wasn't built blind to any. Growth counted, self-limited or not, at any temperature that the paper tried, unless one foreign solid stayed favoured. The figures are rev-vdW-DF2's. Its new cases are too few for a pass. Of 6 processes that grew the metal, it grew it in 3, but all of those are just old cases with one more dose. In 6 that grew an oxide or a nitride, it grew no metal, but nothing else either. For 7 precursors, its temperatures of decomposition were a mean 219 K from the published ones (42% of the absolute temperature; +162 K with its sign), or 120 K (23%; +40 K) if their carbon can become graphite, against 85 K for guessing their median. Many of the published ones are only upper bounds, and one is disputed. On the old cases, which are no test of the changes, it grew the metal in 19 of the 24 that did (RPBE in 4, and rev-vdW-DF2 in 2 if every adsorbate crowds every other), and wrongly in 3 of the 11 that didn't. It was off by 78 K (16%; +58 K) in 18 lowest reported temperatures of growth, against 47 K for guessing, and by 267 K (50%; +255 K) in 8 of decomposition, or 126 K (24%; +37 K) with graphite, against 86 K. Temperatures outside 50 to 650 °C count as those ends, and without graphite 9 of the 15 precursors didn't decompose below 650 °C. Most of the processes that grew the metal burn the ligands of Ru, Rh or Ir, and none confirms the model's growth from a chloride, or of a silicide or an aluminide. The model also missed our pass mark on published processes for Co, Cu, Ni, Pt, W and four nitrides, with no silicide or aluminide among them. They were listed beforehand, but the model was then changed after runs on closely related cycles, and a few weren't calculated. In rev-vdW-DF2 it grew the metal in 13 of 15 that did (7 if every adsorbate crowds every other, and 4 in RPBE), though two of those were only a Cu precursor's own decomposition. The count stayed at 13 until more of nitrogen's steps were added, which made it 14, but that came after these results had been seen, so the gain is no test. It grew the metal in just 2 of 12 more that had been set aside as poorer tests. It grew a conducting nitride in 2 of 10 that did, and only from 450 °C. Of 28 that gave an oxide, another nitride or nothing, it wrongly grew the conductor in 11 (4 with that crowding), and nothing in 14. With O₂ or O₃ as the only co-reactant, all 12 processes of Co, Cu, Ni and W really gave oxides, but it gave the metal in 7. It was off by a mean 122 K (23% of the absolute temperature; +89 K with its sign) in 11 lowest reported temperatures of growth, most of all on the nitrides, against 79 K for guessing their median. In 11 temperatures of decomposition, many only bounds and none on Cu or Ni, it was off by 264 K (51%; +264 K), or 135 K (26%; +84 K) with graphite, against 66 K. Those figures count as 650 °C the 2 that didn't grow below that, and the 7 that didn't decompose (1 with graphite)."], "members": [{"member": "Mo((CH3)3CN)2(N(CH3)2)2", "note": "None up to 923 K in RPBE. Perhaps lower in rev-vdW-DF2, r²SCAN+rVV10 and optB88-vdW. The precursor's carbon has no sink in the model's main runs, so any that stays shuts the face, and limits the growth by assumption. A lack of deposition by the precursor alone, or a window's upper end, is therefore no sign that it's stable. In the other limit, if its carbon can also become graphite with no barrier, which may be too easy, the precursor alone first goes on depositing at 550 °C in rev-vdW-DF2. Only bare C atoms and chains become graphite, so any other fragments can jam the face, and delay that by over 100 K. Near or below the simulated amounts of C*, DFT's layers rebuild the face or react, so their saturation is unsure, and a real face may go on reacting.", "rev-vdW-DF2": 323.0, "r²SCAN+rVV10": 323.0, "optB88-vdW": 323.0}, {"member": "Mo((CH3)3CN)2Cl2", "note": "Perhaps lower in rev-vdW-DF2, r²SCAN+rVV10, optB88-vdW and RPBE. The precursor's carbon has no sink in the model's main runs, so any that stays shuts the face, and limits the growth by assumption. A lack of deposition by the precursor alone, or a window's upper end, is therefore no sign that it's stable. In the other limit, if its carbon can also become graphite with no barrier, which may be too easy, the precursor alone first goes on depositing at 625 °C in rev-vdW-DF2. Only bare C atoms and chains become graphite, so any other fragments can jam the face, and delay that by over 100 K. Near or below the simulated amounts of C*, DFT's layers rebuild the face or react, so their saturation is unsure, and a real face may go on reacting.", "rev-vdW-DF2": 323.0, "r²SCAN+rVV10": 323.0, "optB88-vdW": 323.0, "RPBE": 323.0}, {"member": "Mo(N(CH3)2)4", "note": "Perhaps lower in rev-vdW-DF2, r²SCAN+rVV10, optB88-vdW and RPBE. The precursor's carbon has no sink in the model's main runs, so any that stays shuts the face, and limits the growth by assumption. A lack of deposition by the precursor alone, or a window's upper end, is therefore no sign that it's stable. In the other limit, if its carbon can also become graphite with no barrier, which may be too easy, the precursor alone first goes on depositing at 525 °C in rev-vdW-DF2. Only bare C atoms and chains become graphite, so any other fragments can jam the face, and delay that by over 100 K.", "rev-vdW-DF2": 323.0, "r²SCAN+rVV10": 323.0, "optB88-vdW": 323.0, "RPBE": 323.0}, {"member": "Mo(acac)3", "note": "Perhaps lower in RPBE. With shared crowding, 373 K. As the precursor lands, a ligand already lets go of much of its hold on the metal, so its binding includes that, and its first barriers aren't those of the whole molecule. Whether a search finds such a form is partly chance, and can make similar precursors' binding differ by over 2 eV. The precursor's carbon has no sink in the model's main runs, so any that stays shuts the face, and limits the growth by assumption. A lack of deposition by the precursor alone, or a window's upper end, is therefore no sign that it's stable. In the other limit, if its carbon can also become graphite with no barrier, which may be too easy, the precursor alone first goes on depositing at 625 °C in rev-vdW-DF2. Only bare C atoms and chains become graphite, so any other fragments can jam the face, and delay that by over 100 K.", "rev-vdW-DF2": 348.0, "r²SCAN+rVV10": 423.0, "optB88-vdW": 348.0, "RPBE": 323.0}, {"member": "MoCp2Cl2", "note": "Perhaps lower in rev-vdW-DF2, r²SCAN+rVV10, optB88-vdW and RPBE. As the precursor lands, a ligand already lets go of much of its hold on the metal, so its binding includes that, and its first barriers aren't those of the whole molecule. Whether a search finds such a form is partly chance, and can make similar precursors' binding differ by over 2 eV. The precursor's carbon has no sink in the model's main runs, so any that stays shuts the face, and limits the growth by assumption. A lack of deposition by the precursor alone, or a window's upper end, is therefore no sign that it's stable. In the other limit, if its carbon can also become graphite with no barrier, which may be too easy, the precursor alone first goes on depositing at 400 °C in rev-vdW-DF2. Only bare C atoms and chains become graphite, so any other fragments can jam the face, and delay that by over 100 K.", "rev-vdW-DF2": 323.0, "r²SCAN+rVV10": 323.0, "optB88-vdW": 323.0, "RPBE": 323.0}, {"member": "MoO2(acac)2", "note": "Perhaps lower in rev-vdW-DF2, r²SCAN+rVV10, optB88-vdW and RPBE. The precursor's carbon has no sink in the model's main runs, so any that stays shuts the face, and limits the growth by assumption. A lack of deposition by the precursor alone, or a window's upper end, is therefore no sign that it's stable. In the other limit, if its carbon can also become graphite with no barrier, which may be too easy, the precursor alone first goes on depositing at 625 °C in rev-vdW-DF2. Only bare C atoms and chains become graphite, so any other fragments can jam the face, and delay that by over 100 K.", "rev-vdW-DF2": 323.0, "r²SCAN+rVV10": 323.0, "optB88-vdW": 323.0, "RPBE": 323.0}], "agreement": {"margin": 25.0, "all methods but RPBE": {"on_each_member's_sign": {"agree": 6, "disagree": 0}, "on_each_pair's_order": {"agree": 0, "disagree": 0, "too_close_to_tell": 15}}, "all methods": {"on_each_member's_sign": {"agree": 6, "disagree": 0}, "on_each_pair's_order": {"agree": 0, "disagree": 0, "too_close_to_tell": 15}}, "r²SCAN+rVV10 against rev-vdW-DF2": {"on_each_member's_sign": {"agree": 6, "disagree": 0}, "on_each_pair's_order": {"agree": 0, "disagree": 0, "too_close_to_tell": 15}, "mean_difference": 12.5, "mean_absolute_difference_as_percent_of_the_mean_size": 3.8, "mean_absolute_difference_in_changes_between_members_as_percent_of_their_mean_size": null}, "optB88-vdW against rev-vdW-DF2": {"on_each_member's_sign": {"agree": 6, "disagree": 0}, "on_each_pair's_order": {"agree": 0, "disagree": 0, "too_close_to_tell": 15}, "mean_difference": 0.0, "mean_absolute_difference_as_percent_of_the_mean_size": 0.0, "mean_absolute_difference_in_changes_between_members_as_percent_of_their_mean_size": null}, "RPBE against rev-vdW-DF2": {"on_each_member's_sign": {"agree": 5, "disagree": 0}, "on_each_pair's_order": {"agree": 0, "disagree": 0, "too_close_to_tell": 10}, "mean_difference": -5.0, "mean_absolute_difference_as_percent_of_the_mean_size": 1.5, "mean_absolute_difference_in_changes_between_members_as_percent_of_their_mean_size": null}}}, {"quantity": "the lowest temperature at which the precursor by itself goes on depositing if its carbon can also become graphite with no barrier, in K", "methods_and_checks": ["Our own mean-field simulations of thermal ALD on one face of the film, every 25 °C from 50 to 650 °C, with rate constants from plane-wave DFT: rev-vdW-DF2's structures and vibrations, and each functional's single points. Doses are 10 Pa of the precursor for 2 s and 100 Pa of each co-reactant for 10 s. optB88-vdW is close kin to rev-vdW-DF2, and RPBE has no dispersion, which can give a molecule a false barrier to landing. The model has only the film's own surface and buries free carbon only where a quantity says so, so it can miss the decomposition that ends a real window. It assumes that by-products never return, so that an uphill cycle can run, that a dose of Si or B limits itself, and that just one layer of a compound film can react in a cycle, and mixes freely. It also assumes that H and a co-reactant's own species don't crowd the precursor's, though in DFT's layers they do. Many windows rest on that, so a note gives rev-vdW-DF2's value with shared crowding where it differs. Each cycle has its own list of steps, whose choice can change a carbon-bearing precursor's growth hundreds of times, and decide whether there is any. A full layer can jam, since a step's products need their whole size in it, which can give a false lack of growth. Growth can be very sensitive to those sizes: making one residue 7% smaller cut one cycle's a hundredfold, and giving fragments that differ only in H their own sizes, in place of one, moved some onsets by over 200 K, in several functionals alike. Growth counts as the film's where it's near its composition, the precursor doesn't go on depositing with its residues, and no one foreign solid stays favoured, with over one atom a nm² of its foreign elements on the face, through all the doses (in unlimited growth, the precursor's) of the last cycle, or of most of the last ones where they swing. One usually is after some dose, so a real film may be impure. Growth doesn't count as self-limited where a longer dose of the precursor, or of a co-reactant with Al or Zn, was found to raise the deposit steeply, to several layers. All four functionals put every checked deposition from a halide, a carbonyl or RuO4 too far uphill, by about half of its enthalpy's mean size, so a lack of growth, or etching, may be false even where they agree. This model missed our pass mark against published processes (70% of each outcome right, and temperatures within 50 K, better than guessing their median and 75% in order). So did an earlier version, whose cases guided its changes. It ran at its own doses, on flat faces, and is fitted to no case, but wasn't built blind to any. Growth counted, self-limited or not, at any temperature that the paper tried, unless one foreign solid stayed favoured. The figures are rev-vdW-DF2's. Its new cases are too few for a pass. Of 6 processes that grew the metal, it grew it in 3, but all of those are just old cases with one more dose. In 6 that grew an oxide or a nitride, it grew no metal, but nothing else either. For 7 precursors, its temperatures of decomposition were a mean 219 K from the published ones (42% of the absolute temperature; +162 K with its sign), or 120 K (23%; +40 K) if their carbon can become graphite, against 85 K for guessing their median. Many of the published ones are only upper bounds, and one is disputed. On the old cases, which are no test of the changes, it grew the metal in 19 of the 24 that did (RPBE in 4, and rev-vdW-DF2 in 2 if every adsorbate crowds every other), and wrongly in 3 of the 11 that didn't. It was off by 78 K (16%; +58 K) in 18 lowest reported temperatures of growth, against 47 K for guessing, and by 267 K (50%; +255 K) in 8 of decomposition, or 126 K (24%; +37 K) with graphite, against 86 K. Temperatures outside 50 to 650 °C count as those ends, and without graphite 9 of the 15 precursors didn't decompose below 650 °C. Most of the processes that grew the metal burn the ligands of Ru, Rh or Ir, and none confirms the model's growth from a chloride, or of a silicide or an aluminide. The model also missed our pass mark on published processes for Co, Cu, Ni, Pt, W and four nitrides, with no silicide or aluminide among them. They were listed beforehand, but the model was then changed after runs on closely related cycles, and a few weren't calculated. In rev-vdW-DF2 it grew the metal in 13 of 15 that did (7 if every adsorbate crowds every other, and 4 in RPBE), though two of those were only a Cu precursor's own decomposition. The count stayed at 13 until more of nitrogen's steps were added, which made it 14, but that came after these results had been seen, so the gain is no test. It grew the metal in just 2 of 12 more that had been set aside as poorer tests. It grew a conducting nitride in 2 of 10 that did, and only from 450 °C. Of 28 that gave an oxide, another nitride or nothing, it wrongly grew the conductor in 11 (4 with that crowding), and nothing in 14. With O₂ or O₃ as the only co-reactant, all 12 processes of Co, Cu, Ni and W really gave oxides, but it gave the metal in 7. It was off by a mean 122 K (23% of the absolute temperature; +89 K with its sign) in 11 lowest reported temperatures of growth, most of all on the nitrides, against 79 K for guessing their median. In 11 temperatures of decomposition, many only bounds and none on Cu or Ni, it was off by 264 K (51%; +264 K), or 135 K (26%; +84 K) with graphite, against 66 K. Those figures count as 650 °C the 2 that didn't grow below that, and the 7 that didn't decompose (1 with graphite)."], "members": [{"member": "Mo((CH3)3CN)2(N(CH3)2)2", "note": "No temperature can be given in RPBE. The precursor's carbon has no sink in the model's main runs, so any that stays shuts the face, and limits the growth by assumption. A lack of deposition by the precursor alone, or a window's upper end, is therefore no sign that it's stable. In the other limit, if its carbon can also become graphite with no barrier, which may be too easy, the precursor alone first goes on depositing at 550 °C in rev-vdW-DF2. Only bare C atoms and chains become graphite, so any other fragments can jam the face, and delay that by over 100 K. Near or below the simulated amounts of C*, DFT's layers rebuild the face or react, so their saturation is unsure, and a real face may go on reacting.", "rev-vdW-DF2": 823.0, "r²SCAN+rVV10": 873.0, "optB88-vdW": 823.0}, {"member": "Mo((CH3)3CN)2Cl2", "note": "No temperature can be given in RPBE. With shared crowding, none. The precursor's carbon has no sink in the model's main runs, so any that stays shuts the face, and limits the growth by assumption. A lack of deposition by the precursor alone, or a window's upper end, is therefore no sign that it's stable. In the other limit, if its carbon can also become graphite with no barrier, which may be too easy, the precursor alone first goes on depositing at 625 °C in rev-vdW-DF2. Only bare C atoms and chains become graphite, so any other fragments can jam the face, and delay that by over 100 K. Near or below the simulated amounts of C*, DFT's layers rebuild the face or react, so their saturation is unsure, and a real face may go on reacting.", "rev-vdW-DF2": 898.0, "r²SCAN+rVV10": 873.0, "optB88-vdW": 898.0}, {"member": "Mo(N(CH3)2)4", "note": "No temperature can be given in RPBE. The precursor's carbon has no sink in the model's main runs, so any that stays shuts the face, and limits the growth by assumption. A lack of deposition by the precursor alone, or a window's upper end, is therefore no sign that it's stable. In the other limit, if its carbon can also become graphite with no barrier, which may be too easy, the precursor alone first goes on depositing at 525 °C in rev-vdW-DF2. Only bare C atoms and chains become graphite, so any other fragments can jam the face, and delay that by over 100 K.", "rev-vdW-DF2": 798.0, "r²SCAN+rVV10": 848.0, "optB88-vdW": 798.0}, {"member": "Mo(acac)3", "note": "No temperature can be given in r²SCAN+rVV10 and RPBE. As the precursor lands, a ligand already lets go of much of its hold on the metal, so its binding includes that, and its first barriers aren't those of the whole molecule. Whether a search finds such a form is partly chance, and can make similar precursors' binding differ by over 2 eV. The precursor's carbon has no sink in the model's main runs, so any that stays shuts the face, and limits the growth by assumption. A lack of deposition by the precursor alone, or a window's upper end, is therefore no sign that it's stable. In the other limit, if its carbon can also become graphite with no barrier, which may be too easy, the precursor alone first goes on depositing at 625 °C in rev-vdW-DF2. Only bare C atoms and chains become graphite, so any other fragments can jam the face, and delay that by over 100 K.", "rev-vdW-DF2": 898.0, "optB88-vdW": 898.0}, {"member": "MoCp2Cl2", "note": "As the precursor lands, a ligand already lets go of much of its hold on the metal, so its binding includes that, and its first barriers aren't those of the whole molecule. Whether a search finds such a form is partly chance, and can make similar precursors' binding differ by over 2 eV. The precursor's carbon has no sink in the model's main runs, so any that stays shuts the face, and limits the growth by assumption. A lack of deposition by the precursor alone, or a window's upper end, is therefore no sign that it's stable. In the other limit, if its carbon can also become graphite with no barrier, which may be too easy, the precursor alone first goes on depositing at 400 °C in rev-vdW-DF2. Only bare C atoms and chains become graphite, so any other fragments can jam the face, and delay that by over 100 K.", "rev-vdW-DF2": 673.0, "r²SCAN+rVV10": 548.0, "optB88-vdW": 673.0, "RPBE": 698.0}, {"member": "MoO2(acac)2", "note": "No temperature can be given in r²SCAN+rVV10 and RPBE. The precursor's carbon has no sink in the model's main runs, so any that stays shuts the face, and limits the growth by assumption. A lack of deposition by the precursor alone, or a window's upper end, is therefore no sign that it's stable. In the other limit, if its carbon can also become graphite with no barrier, which may be too easy, the precursor alone first goes on depositing at 625 °C in rev-vdW-DF2. Only bare C atoms and chains become graphite, so any other fragments can jam the face, and delay that by over 100 K.", "rev-vdW-DF2": 898.0, "optB88-vdW": 898.0}], "agreement": {"margin": 25.0, "all methods but RPBE": {"on_each_member's_sign": {"agree": 6, "disagree": 0}, "on_each_pair's_order": {"agree": 9, "disagree": 0, "too_close_to_tell": 6}}, "all methods": {"on_each_member's_sign": {"agree": 6, "disagree": 0}, "on_each_pair's_order": {"agree": 9, "disagree": 0, "too_close_to_tell": 6}}, "optB88-vdW against rev-vdW-DF2": {"on_each_member's_sign": {"agree": 6, "disagree": 0}, "on_each_pair's_order": {"agree": 11, "disagree": 0, "too_close_to_tell": 4}, "mean_difference": 0.0, "mean_absolute_difference_as_percent_of_the_mean_size": 0.0, "mean_absolute_difference_in_changes_between_members_as_percent_of_their_mean_size": 0.0}, "r²SCAN+rVV10 against rev-vdW-DF2": {"on_each_member's_sign": {"agree": 4, "disagree": 0}, "on_each_pair's_order": {"agree": 3, "disagree": 0, "too_close_to_tell": 3}, "mean_difference": -12.5, "mean_absolute_difference_as_percent_of_the_mean_size": 7.8, "mean_absolute_difference_in_changes_between_members_as_percent_of_their_mean_size": 85.7}}}, {"quantity": "the width of the film's window of self-limited growth up to 400 °C, in K (25 for each temperature in it)", "methods_and_checks": ["Our own mean-field simulations of thermal ALD on one face of the film, every 25 °C from 50 to 650 °C, with rate constants from plane-wave DFT: rev-vdW-DF2's structures and vibrations, and each functional's single points. Doses are 10 Pa of the precursor for 2 s and 100 Pa of each co-reactant for 10 s. optB88-vdW is close kin to rev-vdW-DF2, and RPBE has no dispersion, which can give a molecule a false barrier to landing. The model has only the film's own surface and buries free carbon only where a quantity says so, so it can miss the decomposition that ends a real window. It assumes that by-products never return, so that an uphill cycle can run, that a dose of Si or B limits itself, and that just one layer of a compound film can react in a cycle, and mixes freely. It also assumes that H and a co-reactant's own species don't crowd the precursor's, though in DFT's layers they do. Many windows rest on that, so a note gives rev-vdW-DF2's value with shared crowding where it differs. Each cycle has its own list of steps, whose choice can change a carbon-bearing precursor's growth hundreds of times, and decide whether there is any. A full layer can jam, since a step's products need their whole size in it, which can give a false lack of growth. Growth can be very sensitive to those sizes: making one residue 7% smaller cut one cycle's a hundredfold, and giving fragments that differ only in H their own sizes, in place of one, moved some onsets by over 200 K, in several functionals alike. Growth counts as the film's where it's near its composition, the precursor doesn't go on depositing with its residues, and no one foreign solid stays favoured, with over one atom a nm² of its foreign elements on the face, through all the doses (in unlimited growth, the precursor's) of the last cycle, or of most of the last ones where they swing. One usually is after some dose, so a real film may be impure. Growth doesn't count as self-limited where a longer dose of the precursor, or of a co-reactant with Al or Zn, was found to raise the deposit steeply, to several layers. All four functionals put every checked deposition from a halide, a carbonyl or RuO4 too far uphill, by about half of its enthalpy's mean size, so a lack of growth, or etching, may be false even where they agree. This model missed our pass mark against published processes (70% of each outcome right, and temperatures within 50 K, better than guessing their median and 75% in order). So did an earlier version, whose cases guided its changes. It ran at its own doses, on flat faces, and is fitted to no case, but wasn't built blind to any. Growth counted, self-limited or not, at any temperature that the paper tried, unless one foreign solid stayed favoured. The figures are rev-vdW-DF2's. Its new cases are too few for a pass. Of 6 processes that grew the metal, it grew it in 3, but all of those are just old cases with one more dose. In 6 that grew an oxide or a nitride, it grew no metal, but nothing else either. For 7 precursors, its temperatures of decomposition were a mean 219 K from the published ones (42% of the absolute temperature; +162 K with its sign), or 120 K (23%; +40 K) if their carbon can become graphite, against 85 K for guessing their median. Many of the published ones are only upper bounds, and one is disputed. On the old cases, which are no test of the changes, it grew the metal in 19 of the 24 that did (RPBE in 4, and rev-vdW-DF2 in 2 if every adsorbate crowds every other), and wrongly in 3 of the 11 that didn't. It was off by 78 K (16%; +58 K) in 18 lowest reported temperatures of growth, against 47 K for guessing, and by 267 K (50%; +255 K) in 8 of decomposition, or 126 K (24%; +37 K) with graphite, against 86 K. Temperatures outside 50 to 650 °C count as those ends, and without graphite 9 of the 15 precursors didn't decompose below 650 °C. Most of the processes that grew the metal burn the ligands of Ru, Rh or Ir, and none confirms the model's growth from a chloride, or of a silicide or an aluminide. The model also missed our pass mark on published processes for Co, Cu, Ni, Pt, W and four nitrides, with no silicide or aluminide among them. They were listed beforehand, but the model was then changed after runs on closely related cycles, and a few weren't calculated. In rev-vdW-DF2 it grew the metal in 13 of 15 that did (7 if every adsorbate crowds every other, and 4 in RPBE), though two of those were only a Cu precursor's own decomposition. The count stayed at 13 until more of nitrogen's steps were added, which made it 14, but that came after these results had been seen, so the gain is no test. It grew the metal in just 2 of 12 more that had been set aside as poorer tests. It grew a conducting nitride in 2 of 10 that did, and only from 450 °C. Of 28 that gave an oxide, another nitride or nothing, it wrongly grew the conductor in 11 (4 with that crowding), and nothing in 14. With O₂ or O₃ as the only co-reactant, all 12 processes of Co, Cu, Ni and W really gave oxides, but it gave the metal in 7. It was off by a mean 122 K (23% of the absolute temperature; +89 K with its sign) in 11 lowest reported temperatures of growth, most of all on the nitrides, against 79 K for guessing their median. In 11 temperatures of decomposition, many only bounds and none on Cu or Ni, it was off by 264 K (51%; +264 K), or 135 K (26%; +84 K) with graphite, against 66 K. Those figures count as 650 °C the 2 that didn't grow below that, and the 7 that didn't decompose (1 with graphite)."], "members": [{"member": "Mo((CH3)3CN)2(N(CH3)2)2", "note": "The precursor's carbon has no sink in the model's main runs, so any that stays shuts the face, and limits the growth by assumption. A lack of deposition by the precursor alone, or a window's upper end, is therefore no sign that it's stable. In the other limit, if its carbon can also become graphite with no barrier, which may be too easy, the precursor alone first goes on depositing at 550 °C in rev-vdW-DF2. Only bare C atoms and chains become graphite, so any other fragments can jam the face, and delay that by over 100 K. Near or below the simulated amounts of C*, DFT's layers rebuild the face or react, so their saturation is unsure, and a real face may go on reacting.", "rev-vdW-DF2": 0.0, "r²SCAN+rVV10": 0.0, "optB88-vdW": 0.0, "RPBE": 0.0}, {"member": "Mo((CH3)3CN)2Cl2", "note": "The precursor's carbon has no sink in the model's main runs, so any that stays shuts the face, and limits the growth by assumption. A lack of deposition by the precursor alone, or a window's upper end, is therefore no sign that it's stable. In the other limit, if its carbon can also become graphite with no barrier, which may be too easy, the precursor alone first goes on depositing at 625 °C in rev-vdW-DF2. Only bare C atoms and chains become graphite, so any other fragments can jam the face, and delay that by over 100 K. Near or below the simulated amounts of C*, DFT's layers rebuild the face or react, so their saturation is unsure, and a real face may go on reacting.", "rev-vdW-DF2": 0.0, "r²SCAN+rVV10": 0.0, "optB88-vdW": 0.0, "RPBE": 0.0}, {"member": "Mo(N(CH3)2)4", "note": "The precursor's carbon has no sink in the model's main runs, so any that stays shuts the face, and limits the growth by assumption. A lack of deposition by the precursor alone, or a window's upper end, is therefore no sign that it's stable. In the other limit, if its carbon can also become graphite with no barrier, which may be too easy, the precursor alone first goes on depositing at 525 °C in rev-vdW-DF2. Only bare C atoms and chains become graphite, so any other fragments can jam the face, and delay that by over 100 K.", "rev-vdW-DF2": 0.0, "r²SCAN+rVV10": 0.0, "optB88-vdW": 0.0, "RPBE": 0.0}, {"member": "Mo(acac)3", "note": "As the precursor lands, a ligand already lets go of much of its hold on the metal, so its binding includes that, and its first barriers aren't those of the whole molecule. Whether a search finds such a form is partly chance, and can make similar precursors' binding differ by over 2 eV. The precursor's carbon has no sink in the model's main runs, so any that stays shuts the face, and limits the growth by assumption. A lack of deposition by the precursor alone, or a window's upper end, is therefore no sign that it's stable. In the other limit, if its carbon can also become graphite with no barrier, which may be too easy, the precursor alone first goes on depositing at 625 °C in rev-vdW-DF2. Only bare C atoms and chains become graphite, so any other fragments can jam the face, and delay that by over 100 K.", "rev-vdW-DF2": 0.0, "r²SCAN+rVV10": 0.0, "optB88-vdW": 0.0, "RPBE": 0.0}, {"member": "MoBr4", "note": "MoBr3 leaves as fast as its vapour pressure in the model allows at 400 °C in r²SCAN+rVV10. That rate is an upper bound, and the pressure can be several powers of ten off, so any etching, onset or end of growth there is unsure. Up to 400 °C the film is etched as MoBr3 in only some functionals (400 °C in RPBE), so that may be their error. At 400 °C that gas's vapour pressure is about 1e-4 Pa in rev-vdW-DF2, 1e-5 Pa in r²SCAN+rVV10, 1e-4 Pa in optB88-vdW and 1e8 Pa in RPBE.", "rev-vdW-DF2": 0.0, "r²SCAN+rVV10": 0.0, "optB88-vdW": 0.0, "RPBE": 0.0}, {"member": "MoCl4", "note": "With shared crowding, 25 K. At 350 °C rev-vdW-DF2 favours solid B after B2H6, by 2.55 eV an atom. The model keeps such atoms on top, for another dose to remove, so a real film may be less pure, or that solid. MoCl3 leaves as fast as its vapour pressure in the model allows at 350 °C in rev-vdW-DF2; 350 to 400 °C in r²SCAN+rVV10; 375 °C in optB88-vdW. That rate is an upper bound, and the pressure can be several powers of ten off, so any etching, onset or end of growth there is unsure.", "rev-vdW-DF2": 125.0, "r²SCAN+rVV10": 50.0, "optB88-vdW": 150.0, "RPBE": 250.0}, {"member": "MoCl5", "note": "With shared crowding, 0 K. At 350 °C rev-vdW-DF2 favours solid MoCl2 after MoCl5, by 0.40 eV an atom; and B after B2H6, by 2.55 eV an atom. The model keeps such atoms on top, for another dose to remove, so a real film may be less pure, or that solid. MoCl4 leaves as fast as its vapour pressure in the model allows at 50 to 75 °C in optB88-vdW. That rate is an upper bound, and the pressure can be several powers of ten off, so any etching, onset or end of growth there is unsure.", "rev-vdW-DF2": 150.0, "r²SCAN+rVV10": 125.0, "optB88-vdW": 125.0, "RPBE": 200.0}, {"member": "MoCp2Cl2", "note": "As the precursor lands, a ligand already lets go of much of its hold on the metal, so its binding includes that, and its first barriers aren't those of the whole molecule. Whether a search finds such a form is partly chance, and can make similar precursors' binding differ by over 2 eV. The precursor's carbon has no sink in the model's main runs, so any that stays shuts the face, and limits the growth by assumption. A lack of deposition by the precursor alone, or a window's upper end, is therefore no sign that it's stable. In the other limit, if its carbon can also become graphite with no barrier, which may be too easy, the precursor alone first goes on depositing at 400 °C in rev-vdW-DF2. Only bare C atoms and chains become graphite, so any other fragments can jam the face, and delay that by over 100 K.", "rev-vdW-DF2": 0.0, "r²SCAN+rVV10": 0.0, "optB88-vdW": 0.0, "RPBE": 0.0}, {"member": "MoF5", "note": "With shared crowding, 50 K. At 325 °C rev-vdW-DF2 favours solid B after B2H6, by 2.30 eV an atom. The model keeps such atoms on top, for another dose to remove, so a real film may be less pure, or that solid. MoF4 leaves as fast as its vapour pressure in the model allows at 100 °C in rev-vdW-DF2; 175 to 275 °C in r²SCAN+rVV10; 150 to 225 °C in optB88-vdW. That rate is an upper bound, and the pressure can be several powers of ten off, so any etching, onset or end of growth there is unsure. Growth counts as self-limited at 250 and 300 to 650 °C in r²SCAN+rVV10, though it's unlimited at a lower temperature. Only thresholds tell the two apart, so it may still rise in step with the dose. ", "rev-vdW-DF2": 175.0, "r²SCAN+rVV10": 125.0, "optB88-vdW": 175.0, "RPBE": 175.0}, {"member": "MoF6", "note": "With shared crowding, 0 K. At 325 °C rev-vdW-DF2 favours solid MoF3 after MoF6, by 0.06 eV an atom; and B after B2H6, by 2.30 eV an atom. The model keeps such atoms on top, for another dose to remove, so a real film may be less pure, or that solid. MoF4 or MoF5 leaves as fast as its vapour pressure in the model allows at 50 to 75 and 200 °C in r²SCAN+rVV10. That rate is an upper bound, and the pressure can be several powers of ten off, so any etching, onset or end of growth there is unsure. ", "rev-vdW-DF2": 175.0, "r²SCAN+rVV10": 150.0, "optB88-vdW": 225.0, "RPBE": 175.0}, {"member": "MoI4", "note": "MoI3 leaves as fast as its vapour pressure in the model allows at 400 to 425 °C in rev-vdW-DF2; 425 to 525 °C in r²SCAN+rVV10; 425 to 450 °C in optB88-vdW. That rate is an upper bound, and the pressure can be several powers of ten off, so any etching, onset or end of growth there is unsure. In rev-vdW-DF2 MoI4's dose is over 10,000 times its vapour pressure at 50 to 75 °C, so it would probably just condense there. The model doesn't let it, so any growth there may be false.", "rev-vdW-DF2": 0.0, "r²SCAN+rVV10": 0.0, "optB88-vdW": 0.0, "RPBE": 0.0}, {"member": "MoO2(acac)2", "note": "The precursor's carbon has no sink in the model's main runs, so any that stays shuts the face, and limits the growth by assumption. A lack of deposition by the precursor alone, or a window's upper end, is therefore no sign that it's stable. In the other limit, if its carbon can also become graphite with no barrier, which may be too easy, the precursor alone first goes on depositing at 625 °C in rev-vdW-DF2. Only bare C atoms and chains become graphite, so any other fragments can jam the face, and delay that by over 100 K.", "rev-vdW-DF2": 0.0, "r²SCAN+rVV10": 0.0, "optB88-vdW": 0.0, "RPBE": 0.0}, {"member": "MoO2Br2", "note": "Near or below the simulated amounts of O*, DFT's layers rebuild the face or react, so their saturation is unsure, and a real face may go on reacting.", "rev-vdW-DF2": 0.0, "r²SCAN+rVV10": 0.0, "optB88-vdW": 0.0, "RPBE": 0.0}, {"member": "MoO2Cl2", "note": "Near or below the simulated amounts of O*, DFT's layers rebuild the face or react, so their saturation is unsure, and a real face may go on reacting.", "rev-vdW-DF2": 0.0, "r²SCAN+rVV10": 0.0, "optB88-vdW": 0.0, "RPBE": 0.0}, {"member": "MoO2F2", "note": "Near or below the simulated amounts of O*, DFT's layers rebuild the face or react, so their saturation is unsure, and a real face may go on reacting.", "rev-vdW-DF2": 0.0, "r²SCAN+rVV10": 0.0, "optB88-vdW": 0.0, "RPBE": 0.0}, {"member": "MoO2I2", "note": "In rev-vdW-DF2 MoO2I2's dose is over 10,000 times its vapour pressure at 50 to 75 °C, so it would probably just condense there. The model doesn't let it, so any growth there may be false. Near or below the simulated amounts of O*, DFT's layers rebuild the face or react, so their saturation is unsure, and a real face may go on reacting.", "rev-vdW-DF2": 0.0, "r²SCAN+rVV10": 0.0, "optB88-vdW": 0.0, "RPBE": 0.0}, {"member": "MoOCl3", "note": "With shared crowding, 0 K. At 375 °C rev-vdW-DF2 favours solid B after B2H6, by 2.80 eV an atom. The model keeps such atoms on top, for another dose to remove, so a real film may be less pure, or that solid. MoCl3 or MoCl4 or MoOCl2 leaves as fast as its vapour pressure in the model allows at 300 °C in rev-vdW-DF2; 50 to 150 and 350 to 375 °C in optB88-vdW. That rate is an upper bound, and the pressure can be several powers of ten off, so any etching, onset or end of growth there is unsure.", "rev-vdW-DF2": 75.0, "r²SCAN+rVV10": 0.0, "optB88-vdW": 100.0, "RPBE": 250.0}, {"member": "MoOCl4", "note": "MoOCl3 leaves as fast as its vapour pressure in the model allows at 50 °C in optB88-vdW. That rate is an upper bound, and the pressure can be several powers of ten off, so any etching, onset or end of growth there is unsure. Near or below the simulated amounts of O*, DFT's layers rebuild the face or react, so their saturation is unsure, and a real face may go on reacting.", "rev-vdW-DF2": 0.0, "r²SCAN+rVV10": 0.0, "optB88-vdW": 0.0, "RPBE": 0.0}, {"member": "MoOF4", "note": "MoF4 or MoOF3 leaves as fast as its vapour pressure in the model allows at 175 to 200 °C in r²SCAN+rVV10. That rate is an upper bound, and the pressure can be several powers of ten off, so any etching, onset or end of growth there is unsure. Near or below the simulated amounts of O*, DFT's layers rebuild the face or react, so their saturation is unsure, and a real face may go on reacting.", "rev-vdW-DF2": 0.0, "r²SCAN+rVV10": 0.0, "optB88-vdW": 0.0, "RPBE": 100.0}], "agreement": {"margin": 25.0, "all methods but RPBE": {"on_each_member's_sign": {"agree": 4, "disagree": 0, "too_close_to_tell": 15}, "on_each_pair's_order": {"agree": 60, "disagree": 0, "too_close_to_tell": 111}}, "all methods": {"on_each_member's_sign": {"agree": 4, "disagree": 0, "too_close_to_tell": 15}, "on_each_pair's_order": {"agree": 56, "disagree": 6, "too_close_to_tell": 109}}, "r²SCAN+rVV10 against rev-vdW-DF2": {"on_each_member's_sign": {"agree": 4, "disagree": 0, "too_close_to_tell": 15}, "on_each_pair's_order": {"agree": 62, "disagree": 0, "too_close_to_tell": 109}, "mean_difference": -13.2, "mean_absolute_difference_as_percent_of_the_mean_size": 35.7, "mean_absolute_difference_in_changes_between_members_as_percent_of_their_mean_size": 36.9}, "optB88-vdW against rev-vdW-DF2": {"on_each_member's_sign": {"agree": 5, "disagree": 0, "too_close_to_tell": 14}, "on_each_pair's_order": {"agree": 74, "disagree": 0, "too_close_to_tell": 97}, "mean_difference": 3.95, "mean_absolute_difference_as_percent_of_the_mean_size": 17.9, "mean_absolute_difference_in_changes_between_members_as_percent_of_their_mean_size": 20.4}, "RPBE against rev-vdW-DF2": {"on_each_member's_sign": {"agree": 5, "disagree": 0, "too_close_to_tell": 14}, "on_each_pair's_order": {"agree": 70, "disagree": 5, "too_close_to_tell": 96}, "mean_difference": 23.7, "mean_absolute_difference_as_percent_of_the_mean_size": 64.3, "mean_absolute_difference_in_changes_between_members_as_percent_of_their_mean_size": 69.4}}}]}